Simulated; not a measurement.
{"formula": "Sr(BF4)(PF6)", "space_group": "P-62m", "property": "Raman spectrum", "method": {"name": "harmonic modes at Γ, from force constants, Born charges and Raman tensors by perturbation theory in r²SCAN, with Placzek's formula for a powder's areas at 532 nm and 300 K, off resonance", "program": "The DFT code, with our own scripts for the modes, their symmetries and their areas", "known_error": "In our tests on 40 insulators, half of 110 measured Raman lines were met within 1.4%, and nine in ten within 7%; none of those crystals had an imaginary mode at Γ."}, "notes": ["Strongest means of largest area. Widths aren't calculated, and a narrow line may stand taller.", "A mode whose frequency is imaginary or zero has no Raman strength.", "Only a few kinds of bond are examined in naming a mode's motion, so it may also stretch others.", "A negative frequency is an imaginary one.", "Stability away from Γ wasn't calculated.", "The remaining notes are on the crystal's structure and ground state.", "The gap of a halide in r²SCAN is typically 25 to 35% too narrow, by our tests."], "caution": "Some of these results are doubtful; see the notes after them.", "structure": {"cell": {"a": 10.005, "c": 5.909}, "sites": [["Sr", "1a", 0, 0, 0], ["Sr", "2d", "1/3", "2/3", 0.5], ["B", "3g", 0.2485, 0, 0.5], ["P", "3f", 0.5589, 0, 0], ["F", "3f", 0.4006, 0, 0], ["F", "3f", 0.7199, 0, 0], ["F", "6i", 0.1685, 0, 0.3064], ["F", "6k", 0.1312, 0.3955, 0.5], ["F", "12l", 0.1329, 0.6268, 0.1942]], "relaxed_in": "r²SCAN", "starting_structure": "a guess, made by putting other elements into another crystal's structure, and relaxing or resizing it with learned potentials"}, "values": {"lines_allowed_by_symmetry": 49, "strongest_line_cm-1": null, "strongest_line_percent_of_area": null, "strongest_line_efficiency_1e-9_per_cm_per_sr": null, "total_efficiency_1e-9_per_cm_per_sr": null, "lines": [{"frequency_cm-1": -30, "symmetry": "E″", "area_percent_of_strongest": null, "kinetic_energy_and_motion": "F 100%; turns PF₆ groups"}, {"frequency_cm-1": 35, "symmetry": "E″", "area_percent_of_strongest": null, "kinetic_energy_and_motion": "F 99%; turns PF₆ groups"}, {"frequency_cm-1": 60, "symmetry": "E′", "area_percent_of_strongest": null, "kinetic_energy_and_motion": "F 92%; turns BF₄ groups"}, {"frequency_cm-1": 67, "symmetry": "E′", "area_percent_of_strongest": null, "kinetic_energy_and_motion": "F 93%; turns PF₆ groups"}, {"frequency_cm-1": 70, "symmetry": "A1′", "area_percent_of_strongest": null, "kinetic_energy_and_motion": "F 80%, P 20%; shifts PF₆ groups"}, {"frequency_cm-1": 79, "symmetry": "E′", "area_percent_of_strongest": null, "kinetic_energy_and_motion": "F 80%, P 15%; shifts PF₆ groups"}, {"frequency_cm-1": 80, "symmetry": "E″", "area_percent_of_strongest": null, "kinetic_energy_and_motion": "F 96%"}, {"frequency_cm-1": 86, "symmetry": "E′", "area_percent_of_strongest": null, "kinetic_energy_and_motion": "F 56%, Sr 37%"}, {"frequency_cm-1": 93, "symmetry": "E″", "area_percent_of_strongest": null, "kinetic_energy_and_motion": "F 83%, P 17%; shifts PF₆ groups"}, {"frequency_cm-1": 102, "symmetry": "E″", "area_percent_of_strongest": null, "kinetic_energy_and_motion": "F 99%; turns BF₄ groups"}, {"frequency_cm-1": 111, "symmetry": "E′", "area_percent_of_strongest": null, "kinetic_energy_and_motion": "F 62%, Sr 26%"}, {"frequency_cm-1": 128, "symmetry": "E″", "area_percent_of_strongest": null, "kinetic_energy_and_motion": "F 93%; shifts BF₄ groups"}, {"frequency_cm-1": 138, "symmetry": "E′", "area_percent_of_strongest": null, "kinetic_energy_and_motion": "Sr 82%, F 15%"}, {"frequency_cm-1": 168, "symmetry": "E′", "area_percent_of_strongest": null, "kinetic_energy_and_motion": "Sr 60%, F 37%"}, {"frequency_cm-1": 171, "symmetry": "A1′", "area_percent_of_strongest": null, "kinetic_energy_and_motion": "F 88%; shifts BF₄ groups"}, {"frequency_cm-1": 178, "symmetry": "E′", "area_percent_of_strongest": null, "kinetic_energy_and_motion": "Sr 52%, F 45%"}, {"frequency_cm-1": 294, "symmetry": "E″", "area_percent_of_strongest": null, "kinetic_energy_and_motion": "F 100%; bends PF₆ groups"}, {"frequency_cm-1": 298, "symmetry": "E′", "area_percent_of_strongest": null, "kinetic_energy_and_motion": "F 100%; bends PF₆ groups"}, {"frequency_cm-1": 312, "symmetry": "E″", "area_percent_of_strongest": null, "kinetic_energy_and_motion": "F 100%; bends PF₆ groups"}, {"frequency_cm-1": 346, "symmetry": "E″", "area_percent_of_strongest": null, "kinetic_energy_and_motion": "F 100%; bends BF₄ groups"}, {"frequency_cm-1": 346, "symmetry": "E′", "area_percent_of_strongest": null, "kinetic_energy_and_motion": "F 100%; bends BF₄ groups"}, {"frequency_cm-1": 354, "symmetry": "A1′", "area_percent_of_strongest": null, "kinetic_energy_and_motion": "F 100%; bends BF₄ groups"}, {"frequency_cm-1": 441, "symmetry": "E′", "area_percent_of_strongest": null, "kinetic_energy_and_motion": "F 100%; bends PF₆ groups"}, {"frequency_cm-1": 444, "symmetry": "A1′", "area_percent_of_strongest": null, "kinetic_energy_and_motion": "F 100%; bends PF₆ groups"}, {"frequency_cm-1": 464, "symmetry": "E″", "area_percent_of_strongest": null, "kinetic_energy_and_motion": "F 100%; bends PF₆ groups"}, {"frequency_cm-1": 464, "symmetry": "E′", "area_percent_of_strongest": null, "kinetic_energy_and_motion": "F 100%; bends PF₆ groups"}, {"frequency_cm-1": 526, "symmetry": "E″", "area_percent_of_strongest": null, "kinetic_energy_and_motion": "F 92%; bends BF₄ groups"}, {"frequency_cm-1": 526, "symmetry": "E′", "area_percent_of_strongest": null, "kinetic_energy_and_motion": "F 89%; bends BF₄ groups"}, {"frequency_cm-1": 528, "symmetry": "A1′", "area_percent_of_strongest": null, "kinetic_energy_and_motion": "F 89%; bends BF₄ groups"}, {"frequency_cm-1": 535, "symmetry": "E′", "area_percent_of_strongest": null, "kinetic_energy_and_motion": "F 89%; bends BF₄ groups"}, {"frequency_cm-1": 538, "symmetry": "E″", "area_percent_of_strongest": null, "kinetic_energy_and_motion": "F 99%; stretches P–F antisymmetrically"}, {"frequency_cm-1": 539, "symmetry": "A1′", "area_percent_of_strongest": null, "kinetic_energy_and_motion": "F 82%, P 17%; bends PF₆ groups"}, {"frequency_cm-1": 543, "symmetry": "E′", "area_percent_of_strongest": null, "kinetic_energy_and_motion": "F 83%, P 16%; bends PF₆ groups"}, {"frequency_cm-1": 551, "symmetry": "E″", "area_percent_of_strongest": null, "kinetic_energy_and_motion": "F 80%, P 20%; bends PF₆ groups"}, {"frequency_cm-1": 555, "symmetry": "E′", "area_percent_of_strongest": null, "kinetic_energy_and_motion": "F 80%, P 19%; bends PF₆ groups"}, {"frequency_cm-1": 564, "symmetry": "E′", "area_percent_of_strongest": null, "kinetic_energy_and_motion": "F 99%; stretches P–F antisymmetrically"}, {"frequency_cm-1": 581, "symmetry": "A1′", "area_percent_of_strongest": null, "kinetic_energy_and_motion": "F 97%; stretches P–F antisymmetrically"}, {"frequency_cm-1": 741, "symmetry": "E′", "area_percent_of_strongest": null, "kinetic_energy_and_motion": "F 99%; stretches P–F symmetrically"}, {"frequency_cm-1": 742, "symmetry": "A1′", "area_percent_of_strongest": null, "kinetic_energy_and_motion": "F 99%; stretches P–F symmetrically"}, {"frequency_cm-1": 774, "symmetry": "E″", "area_percent_of_strongest": null, "kinetic_energy_and_motion": "P 60%, F 40%; stretches P–F antisymmetrically"}, {"frequency_cm-1": 779, "symmetry": "E′", "area_percent_of_strongest": null, "kinetic_energy_and_motion": "P 60%, F 40%; stretches P–F antisymmetrically"}, {"frequency_cm-1": 805, "symmetry": "E′", "area_percent_of_strongest": null, "kinetic_energy_and_motion": "F 100%; stretches B–F symmetrically"}, {"frequency_cm-1": 808, "symmetry": "A1′", "area_percent_of_strongest": null, "kinetic_energy_and_motion": "F 100%; stretches B–F symmetrically"}, {"frequency_cm-1": 869, "symmetry": "A1′", "area_percent_of_strongest": null, "kinetic_energy_and_motion": "P 56%, F 43%; stretches P–F antisymmetrically"}, {"frequency_cm-1": 896, "symmetry": "E′", "area_percent_of_strongest": null, "kinetic_energy_and_motion": "P 58%, F 41%; stretches P–F antisymmetrically"}, {"frequency_cm-1": 1045, "symmetry": "E″", "area_percent_of_strongest": null, "kinetic_energy_and_motion": "B 80%, F 20%; stretches B–F antisymmetrically"}, {"frequency_cm-1": 1048, "symmetry": "E′", "area_percent_of_strongest": null, "kinetic_energy_and_motion": "B 80%, F 20%; stretches B–F antisymmetrically"}, {"frequency_cm-1": 1064, "symmetry": "E′", "area_percent_of_strongest": null, "kinetic_energy_and_motion": "B 80%, F 19%; stretches B–F antisymmetrically"}, {"frequency_cm-1": 1127, "symmetry": "A1′", "area_percent_of_strongest": null, "kinetic_energy_and_motion": "B 78%, F 22%; stretches B–F antisymmetrically"}], "optical_modes_by_where_symmetry_allows_them": {"Raman": "11A1′ + 15E″", "infrared": "11A2″", "Raman and infrared": "23E′", "neither Raman nor infrared": "6A1″ + 10A2′"}, "mean_electronic_permittivity": 1.87}, "ground_state": {"method": "r²SCAN", "program": "dft", "energy_above_hull_meV_per_atom": 0, "magnetic_order": "none"}, "notes_on_the_results": {"notes": ["Its lines under 50 cm⁻¹ aren't counted among the strongest, in the shares or in the efficiencies. They lie close to the laser's own line, and their areas go nearly as the inverse square of an unsure frequency. As calculated, and in percent of the strongest line above 50 cm⁻¹, the area is 1 at 35 cm⁻¹.", "By the unsettled areas, the line of largest area above 50 cm⁻¹, at 742 cm⁻¹ and of symmetry A1′, has an efficiency of 14.8 × 10⁻⁹ per cm and steradian, and 37% of the area of all the transverse lines above 50 cm⁻¹. Together, they have 40.5 × 10⁻⁹ per cm and steradian.", "No strongest line or area counts as a value, since the structure is unstable as calculated.", "In the vibration at 742 cm⁻¹, with the largest move of an atom taken as 0.1 Å, the first-order changes of length include +0.06 to +0.12 Å for P–F (1.58 to 1.63 Å long, and changing most at 1.61) and −0.10 to +0.01 Å for Sr–F (2.44 to 2.80 Å long, and changing most at 2.80).", "For the three strongest lines above 50 cm⁻¹ by the unsettled areas, the sites with at least 15% of the kinetic energy are: F5 (60%) and F2 (25%) in the A1′ line at 742 cm⁻¹; F4 (50%) and F3 (49%) in the A1′ line at 808 cm⁻¹; F5 (87%) in the E″ line at 538 cm⁻¹. An element's sites are numbered in the structure's order.", "An imaginary frequency means that in r²SCAN the crystal would distort along that vibration. Moving the atoms along the vibration at 39i cm⁻¹ would lower the space group to P-6.", "Polar modes are given at their transverse frequencies, with only the Raman area that is scattered within about 15 cm⁻¹ of those. Their longitudinal and oblique waves scatter at other frequencies, up to 1135 cm⁻¹, and are left out of the lines, the total and the shares.", "An imaginary mode, A2′ at 39i cm⁻¹, isn't Raman-active, and so isn't among the lines."]}, "run_times": {"this_property": ["r²SCAN DFPT Γ-point phonons, permittivity and Born charges with their ground state (39 atoms, 36 k-points, further k-points of its own for the field's response): 2.2 min on 16 vCPUs (AMD EPYC).", "r²SCAN DFPT Raman tensors and χ⁽²⁾ with their ground state (39 atoms, 12 k-points, further k-points of its own for the field's response): 2.8 min on 16 vCPUs (Intel Xeon).", "Together these used 79 vCPU-minutes."]}}